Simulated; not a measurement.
{"property": "nucleation of a metal on a surface: a small cluster, flat against heaped", "metal": "Ta", "atoms": 4, "substrate": "hydroxylated α-Al₂O₃(0001), with 15.3 bridging OH per nm²", "series": ["Ta clusters on hydroxylated α-Al₂O₃(0001), with 15.3 bridging OH per nm², by the number of atoms", "Clusters of 4 atoms on hydroxylated α-Al₂O₃(0001), with 15.3 bridging OH per nm², by the metal", "Clusters of 4 Ta atoms, by the substrate"], "slab": "The slab was cut from the bulk crystal, with 4 Al–O₃–Al layers, of which the lowest is held. Each outer Al was replaced by three H. Its back is bare and relaxed. Its cell has 154 atoms.", "method": "Plane-wave PAW DFT, with a dipole correction, a 2×2 k-mesh and 0.03 eV of Gaussian smearing, from which the energies are extrapolated to none. r²SCAN+rVV10 (cutoff 570 eV) chose the structures. PBEsol (510 eV) and rev-vdW-DF2 (510 eV) relaxed those again wherever they give a value, with no wider search. All are on r²SCAN+rVV10's lattice. HSE06+D3(BJ) (510 eV) gives single points on r²SCAN+rVV10's structures. In the DFT code each final energy had a search for lower electronic states with collinear spins, which doesn't try every magnetic order. There is no spin–orbit, zero-point or thermal term, and no vibrations were calculated. The free atom is in each method's lowest state, which needn't be the real atom's.", "search": "The learned potentials PET-MAD-S v1.6.0 and PET-OMat-S v1.0.0 (with D3) and a third one relaxed 470 random, grown and altered starts, and any that split or came within 4.3 Å of its periodic image was dropped. r²SCAN+rVV10 at 450 eV on a 1×1 k-mesh shifted off Γ began to relax 21 of their low structures, and went on with 9, of which 3 had the full settings. A potential also chose some of the relaxations' steps, but every structure here ends on DFT's own forces (at most 0.06 eV/Å, or 0.08 in the other relaxed methods).", "definitions": "A cluster is heaped if an atom sits on top of others, or stands over 1.2 Å above one and clearly further from the slab, so an upright one counts. Any other is called flat, and can be tilted, puckered or even three-dimensional. Either may be a saddle. One under which a bond of the slab has parted counts apart, as reacted. Reactions, alloying and defects weren't searched for. But for their difference, the energies are of the lower of flat and heaped, and a positive binding is a gain.", "known_errors": "This method missed our own marks against measurements. In r²SCAN+rVV10, dimers' binding on metals had a median error of 47% (0.09 eV; always guessing the measured median gives 34%), too strong in 6 of 14, with the right sign in 10 of 11 changes over 0.1 eV. Lone atoms' binding, nearly all on metals, had a median error of 26% (0.53 eV; always guessing the measured median gives 15%), too strong in 21 of 26, with the right sign in 48 of 62 changes over 0.1 eV. Whether the flat cluster of six is the lower gave the observed wetting in 50 of 59 pairs, and wrongly said 'wets' in 9 and 'does not wet' in 0, while guessing that metals alone are wetted gets 50. No nitride, silica or passivated face was among these. A search of twice the effort from another seed, on 25 random pairs of this sort, ended over 0.1 eV lower for 8 of 129 structures and as much higher for 1 (by at most 1.2 eV, or 11% of that one's binding against free atoms). It found 6 forms that the first hadn't, and missed 3. With a denser mesh (and a metal one layer thicker) or a wider sheet, the binding per atom of 12 clusters of four against free atoms moved by at most 0.09 eV (2%). Heaped less flat moved by at most 0.11 eV (10% of its mean size), but for one case whose new search missed the lowest heap, by 2.0 eV.", "doubts": ["Some of these results are doubtful; see the notes after them."], "note": "Its flat form's atoms differ in height by 1.0 Å, so that form isn't a level layer.", "energies_eV": {"heaped less flat, for the whole cluster (positive if flat is lower)": {"r²SCAN+rVV10": -0.6, "PBEsol": -0.52, "rev-vdW-DF2": -0.66, "HSE06+D3(BJ)": -0.61}, "binding per atom, against lone adatoms": {"r²SCAN+rVV10": 3.15, "PBEsol": 3.73, "rev-vdW-DF2": 3.44, "HSE06+D3(BJ)": 2.88}, "binding of the last atom, against a lone adatom": {"r²SCAN+rVV10": 5.08, "PBEsol": 5.86, "rev-vdW-DF2": 5.49}, "energy per atom over the bulk metal": {"r²SCAN+rVV10": 3.65, "PBEsol": 3.57, "rev-vdW-DF2": 3.35}, "binding per atom, against free atoms": {"r²SCAN+rVV10": 4.65, "PBEsol": 5.36, "rev-vdW-DF2": 4.9, "HSE06+D3(BJ)": 4.45}, "binding against two clusters, of 2 and 2 atoms": {"r²SCAN+rVV10": 5.91, "PBEsol": 6.36, "rev-vdW-DF2": 6.15, "HSE06+D3(BJ)": 5.72}}, "agreement_on_the_sign": {"heaped less flat, for the whole cluster (positive if flat is lower)": "all 4 methods agree", "binding per atom, against lone adatoms": "all 4 methods agree"}, "reacted_over_the_lowest_intact_in_r²SCAN+rVV10_eV": -2.15, "structures_in_r²SCAN+rVV10": {"surface_cell_ang": [[12.58, 0.0], [-6.29, 10.89]], "flat": {"shape": "planar", "raised_atoms": 0, "distances_between_neighbours_ang": [2.39, 2.4, 2.44, 2.45, 2.7], "each_atom's_nearest_in_the_slab_ang": ["H 2.36", "O 2.34", "O 2.41, H 2.58, H 2.69", "O 2.17"], "heights_over_the_clean_slab's_highest_atom_but_H_ang": [3.13, 2.39, 2.46, 2.1], "largest_move_of_a_slab_atom_but_H_ang": 0.16, "bader_charge_e": 0.39, "atoms'_Hirshfeld_moments_muB": [0.1, -0.3, 0.2, 0.0], "moment_of_the_cell_muB": 0.0, "highest_filled_and_lowest_empty_level_on_the_mesh_from_the_vacuum_eV": [-3.55, -2.79], "binding_within_the_cluster_lifted_off_and_frozen_eV": 14.71, "binding_of_that_frozen_cluster_to_the_slab_eV": 3.29, "distance_to_its_periodic_image_ang": 8.8, "atoms_from_its_middle_ang": ["Ta -0.81 0.86 0.61", "Ta 1.41 1.42 -0.13", "Ta -1.50 -1.33 -0.06", "Ta 0.90 -0.95 -0.42"], "nearest_slab_atoms_ang": ["O 0.78 -0.72 -2.57", "O 1.56 1.84 -2.43", "H -0.82 1.43 -1.69", "O -2.10 -1.28 -2.40", "H -0.09 -2.97 -1.66", "H -0.01 -0.14 -2.69", "H -1.59 -0.45 -2.48", "H 2.29 2.48 -2.49", "H 3.50 0.06 -1.65", "H 0.00 3.55 -1.65", "H -3.37 0.57 -1.64", "O 2.38 -2.75 -2.51", "H 3.15 -2.15 -2.51", "O -0.14 -3.23 -2.61", "O -1.00 1.33 -2.69", "H -2.45 -4.13 -1.67"]}, "heaped": {"shape": "three-dimensional", "raised_atoms": 2, "distances_between_neighbours_ang": [2.51, 2.53, 2.56, 2.57, 2.58, 2.62], "each_atom's_nearest_in_the_slab_ang": ["O 2.25, O 2.41, O 2.48", "H 4.17", "O 2.47, H 2.75, H 2.78", "H 3.15, H 3.21"], "heights_over_the_clean_slab's_highest_atom_but_H_ang": [1.81, 4.18, 2.41, 3.45], "largest_move_of_a_slab_atom_but_H_ang": 0.11, "bader_charge_e": 0.22, "atoms'_Hirshfeld_moments_muB": [0.5, 0.7, -0.7, -0.4], "moment_of_the_cell_muB": 0.0, "highest_filled_and_lowest_empty_level_on_the_mesh_from_the_vacuum_eV": [-3.26, -2.46], "binding_within_the_cluster_lifted_off_and_frozen_eV": 15.94, "binding_of_that_frozen_cluster_to_the_slab_eV": 2.66, "distance_to_its_periodic_image_ang": 10.2, "atoms_from_its_middle_ang": ["Ta 1.11 -0.03 -1.15", "Ta 0.48 0.88 1.22", "Ta -1.30 0.60 -0.55", "Ta -0.29 -1.45 0.49"], "nearest_slab_atoms_ang": ["O 0.30 -0.82 -3.09", "O 1.24 1.57 -2.95", "O -1.71 1.13 -2.93", "O 2.76 -0.38 -2.97", "H 0.44 -1.79 -3.07", "H -2.16 -1.55 -2.05", "H 0.47 2.13 -2.76", "H -1.16 1.93 -2.98", "H 3.52 0.24 -2.91", "Al 1.42 0.15 -4.31", "H -0.83 -3.32 -2.07", "H -4.12 0.88 -2.10", "H 2.03 -3.04 -2.07", "H -3.12 2.97 -2.09", "O -2.41 -1.47 -3.00"]}, "reacted": {"shape": "three-dimensional", "distances_between_neighbours_ang": [2.51, 2.55, 2.57, 2.58, 2.61, 2.72], "each_atom's_nearest_in_the_slab_ang": ["H 1.89", "H 2.19, O 2.29, O 2.29, H 2.38, O 2.38", "H 1.90, O 2.03", "H 2.71"], "heights_over_the_clean_slab's_highest_atom_but_H_ang": [3.86, 1.59, 2.04, 3.45], "slab_bonds_parted": {"H–O": 1}, "largest_move_of_a_slab_atom_but_H_ang": 0.15, "bader_charge_e": 1.48, "atoms'_Hirshfeld_moments_muB": [0.2, -0.6, 0.4, 0.0], "moment_of_the_cell_muB": 0.0, "highest_filled_and_lowest_empty_level_on_the_mesh_from_the_vacuum_eV": [-3.33, -2.51], "distance_to_its_periodic_image_ang": 10.1, "atoms_from_its_middle_ang": ["Ta 0.06 -1.13 1.13", "Ta 1.02 -0.40 -1.15", "Ta -1.44 0.22 -0.70", "Ta 0.37 1.32 0.72"], "nearest_slab_atoms_ang": ["H -1.77 -1.10 0.63", "O -1.72 0.42 -2.70", "H 0.94 1.65 -1.91", "O 0.93 1.18 -2.80", "O -0.10 -1.64 -2.72", "H -0.60 -1.95 -1.93", "O 2.76 -1.06 -2.62", "H -2.67 -1.72 -1.86", "H 3.33 -1.47 -1.96", "H 1.95 -3.31 -1.87", "H -3.88 0.64 -2.74", "O -2.71 -2.01 -2.78", "Al -0.68 1.53 -3.65"]}}, "states_in_HSE06+D3(BJ)": {"flat": {"moment_of_the_cell_muB": 0.0, "highest_filled_and_lowest_empty_level_on_the_mesh_from_the_vacuum_eV": [-3.61, -2.53]}, "heaped": {"moment_of_the_cell_muB": 0.0, "highest_filled_and_lowest_empty_level_on_the_mesh_from_the_vacuum_eV": [-3.32, -2.23]}, "clean slab": {"band_edges_from_the_vacuum_on_a_3x3_mesh_through_Gamma_eV": [-6.32, -0.63]}, "D3's_part_of_heaped_less_flat_which_can_jump_with_coordination_eV": 0.29}, "lone_adatom": {"binding_against_the_free_atom_eV": {"r²SCAN+rVV10": 1.5, "PBEsol": 1.63, "rev-vdW-DF2": 1.46, "HSE06+D3(BJ)": 1.57}, "in_r²SCAN+rVV10": {"each_atom's_nearest_in_the_slab_ang": ["O 2.09"], "heights_over_the_clean_slab's_highest_atom_but_H_ang": [2.14], "largest_move_of_a_slab_atom_but_H_ang": 0.13, "bader_charge_e": 0.09, "atoms'_Hirshfeld_moments_muB": [2.8], "moment_of_the_cell_muB": 3.0, "highest_filled_and_lowest_empty_level_on_the_mesh_from_the_vacuum_eV": [-3.35, -2.15]}}, "free_atom's_unpaired_electrons": {"r²SCAN+rVV10": 3.0, "PBEsol": 3.0, "rev-vdW-DF2": 3.0, "HSE06+D3(BJ)": 3.0}, "bulk_metal_cohesive_energy_eV": {"r²SCAN+rVV10": 8.3, "PBEsol": 8.93, "rev-vdW-DF2": 8.26}, "clean_slab_in_r²SCAN+rVV10": {"band_edges_from_the_vacuum_on_a_3x3_mesh_through_Gamma_eV": [-5.57, -0.57]}, "other_runs": "Those of the lone adatom, the clean slab and the other references are in this pair's record of two atoms, and each smaller cluster's in its own.", "notes_on_the_results": {"doubts": ["With 1, 2, 3 and 4 Ta a reacted structure lies lower in r²SCAN+rVV10, so the intact ones that the energies use are only metastable."]}, "run_times": ["relaxations with a learned potential, and not DFT, 5 runs (158 atoms): 1 to 23 s each on one shared H100.", "search for a cluster's structures on the learned potential PET-MAD-S v1.6.0 (158 atoms): 1,245 s on 8 vCPUs (AMD EPYC).", "search for a cluster's structures on the learned potential PET-OMat-S v1.0.0 (158 atoms): 1,627 s on 8 vCPUs (AMD EPYC).", "r²SCAN+rVV10 points of a first look at a cluster, in the DFT code, 9 runs (158 atoms): 475 to 1,141 s each on 8 vCPUs (AMD EPYC 9755, Intel Xeon).", "r²SCAN+rVV10 points of a first look at a cluster (first steps chosen on PET-OMat-S v1.0.0, corrected to them), in the DFT code, 9 runs (158 atoms): 596 to 1,438 s each on 8 vCPUs (AMD EPYC, AMD EPYC 9755, Intel Xeon).", "r²SCAN+rVV10 points of a first look at a cluster (first steps chosen on PET-MAD-S v1.6.0, corrected to them), in the DFT code, 3 runs (158 atoms): 583 to 2,210 s each on 8 vCPUs (AMD EPYC 9755, Intel Xeon).", "r²SCAN+rVV10 points that relax a cluster, in the DFT code, 4 runs (158 atoms): 351 to 571 s each on 8 vCPUs (AMD EPYC 9755, Intel Xeon).", "r²SCAN+rVV10 points that relax a cluster (first steps chosen on PET-OMat-S v1.0.0, corrected to them), in the DFT code, 4 runs (158 atoms): 394 to 1,570 s each on 8 vCPUs (AMD EPYC, AMD EPYC 9755, Intel Xeon).", "r²SCAN+rVV10 points that relax a cluster (first steps chosen on PET-MAD-S v1.6.0, corrected to them), in the DFT code (158 atoms): 980 s on 8 vCPUs (AMD EPYC).", "r²SCAN+rVV10 points that relax a cluster, with the search for lower states, in the DFT code (158 atoms): 1,352 s on 16 vCPUs (Intel Xeon).", "r²SCAN+rVV10 points that relax a cluster, with the search for lower states (first steps chosen on PET-MAD-S v1.6.0, corrected to them), in the DFT code (158 atoms): 2,687 s on 16 vCPUs (AMD EPYC).", "r²SCAN+rVV10 points that relax a cluster, with the search for lower states (first steps chosen on PET-OMat-S v1.0.0, corrected to them), in the DFT code (158 atoms): 1,983 s on 16 vCPUs (AMD EPYC).", "PBEsol points that relax a cluster, with the search for lower states, in the DFT code (158 atoms): 566 s on 16 vCPUs (AMD EPYC 9755).", "rev-vdW-DF2 points that relax a cluster, with the search for lower states, in the DFT code (158 atoms): 825 s on 16 vCPUs (Intel Xeon).", "HSE06+D3(BJ) single point of a cluster on its slab, with the search for lower states, in the DFT code, 2 runs (158 atoms): 96 to 200 s each on one H100.", "r²SCAN+rVV10 single points of a cluster lifted off its slab, with the search for lower states, in the DFT code, 2 runs (4 atoms): 112 to 118 s each on 8 vCPUs (AMD EPYC, AMD EPYC 9755).", "PBEsol points that relax a cluster, with the search for lower states (first steps chosen on PET-MAD-S v1.6.0, corrected to them), in the DFT code (158 atoms): 646 s on 16 vCPUs (AMD EPYC).", "rev-vdW-DF2 points that relax a cluster, with the search for lower states (first steps chosen on PET-MAD-S v1.6.0, corrected to them), in the DFT code (158 atoms): 808 s on 16 vCPUs (AMD EPYC 9755)."]}